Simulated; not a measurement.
{"material": "Pmc2₁ AlInN₂(010) [wurtzite (10-10)] on P6₃/mmc WS₂(0001)", "family": "junctions of semiconductors and insulators", "design": {"substrate": "WS2", "film": "AlInN2", "fit": 1}, "method": "One abrupt interface between two stoichiometric slabs in vacuum, at 0 K, with the film strained to the substrate. Indices are on the axes of each space group's standard setting. Each crystal was relaxed beforehand in r²SCAN+rVV10 in VASP. The learned potential PET-MAD ranked its faces and endings, and with D3 chose the arrangement, and but for magnetic metals and some other magnets set the film's thinning and inner displacements and each slab's far face, which DFT holds as they are. r²SCAN+rVV10 in our DFT code (PAW, 480 eV, dipole correction) relaxed up to 6 Å on each side of the interface, and the same atoms of each slab alone, for up to three pairs of endings. The values are those of the pair with the highest work of separation less the cost of its two cuts, which is the potential's less what the bare slabs gain in DFT. Band edges are those of the unstrained bulk crystals in HSE06, plus any spin–orbit shift from r²SCAN in VASP, lined up by the atoms' potentials in each slab's middle, and followed to the interface along any field there.", "check_against_measurements": {"summary": "The valence offsets were compared with published measurements on 103 pairs, whatever face was measured, and the conduction offsets on 40, many of them derived from measured gaps. They were 0.91 and 0.93 eV off (root mean square). Half of the valence offsets were within 0.38 eV, but 19 missed by over 1 eV, and the worst by 3.9 eV. Sorted afterwards, those with a face that is said to be made neutral by a partly filled plane, or with a warning of a field, did no better than predicting no change, and those with a gap of over 6 eV were about 1.2 eV off. The work and the dipole are unchecked. About a fifth of the library was added after this comparison: most of its magnets, ordered alloys and semimetals, every crystal of over 24 atoms, and those with Pr, Nd or a noble gas.", "properties": {"valence offset": {"bar": "missed, with a mean error in a change of 0.92 eV, against a bar of 0.35 and 1.76 for predicting no change", "least_change_taken_as_resolved": "0.95 eV"}, "conduction offset": {"bar": "missed, with a mean error in a change of 0.70 eV, against a bar of 0.35 and 1.42 for predicting no change", "least_change_taken_as_resolved": "0.95 eV"}}}, "warnings": ["Under this face, AlInN₂'s ordered cell has planes with unlike shares of In and Al, where a random alloy's are alike. So its bare levels and the values belong to this ordering and ending, and needn't be the alloy's.", "AlInN₂ is a small ordered cell, which stands for a crystal whose mixed atoms are usually disordered. Its gap and band edges may differ from a random one's by a few tenths of an eV.", "Nothing tests how far the two crystals would react in time, or whether this interface could be grown. Other faces, endings or oxygen contents can give very different values."], "caution": "Some of these results are doubtful; see the notes after them.", "substrate": {"formula": "WS2", "space_group": "P6_3/mmc", "lattice_lengths_A": [3.167, 3.167, 12.419], "face": "(0001)", "cells_in_the_ending": 1, "outer_planes_before_relaxing": "S, W at 1.6 Å", "on_the_relaxed_bare_face": "each element's outermost atom lies at a depth of 0.0 Å for S and 1.6 Å for W", "hse06_gap_eV": 1.5, "r2scan_rvv10_gap_without_spin_orbit_coupling_eV": 1.11, "spin_orbit_coupling_included": true, "bare_ionisation_energy_eV": 5.45, "bare_electron_affinity_eV": 3.95}, "film": {"formula": "AlInN2", "space_group": "Pmc2_1", "lattice_lengths_A": [3.288, 5.762, 5.368], "face": "(010)", "cells_in_the_ending": 1, "outer_planes_before_relaxing": "InN, AlN at 1.0 Å, AlN at 2.7 Å", "on_the_relaxed_bare_face": "each element's outermost atom lies at a depth of 0.0 Å for N, 0.2 Å for In and 0.8 Å for Al", "note": "The lattice lengths are the unstrained crystal's, and the bare levels the strained film's.", "hse06_gap_eV": 2.51, "r2scan_rvv10_gap_without_spin_orbit_coupling_eV": 1.75, "spin_orbit_coupling_included": true, "bare_ionisation_energy_eV": 6.13, "bare_electron_affinity_eV": 3.62}, "fit": "1 cell of AlInN₂(010) on 2 of WS₂(0001), with [100] along [11-20], in 17.4 Å² and 56 atoms; the film is strained by +2.2% and −3.7% in the plane and +0.8% along its normal", "values": {"valence_offset_eV": -0.31, "conduction_offset_eV": 0.71, "work_of_separation_J_per_m2": 0.65, "shortest_distance_across_A": 2.79, "interface_dipole_eV": 0.37, "alignment": "straddling (type I), with the lower conduction edge in WS₂ and the higher valence edge in WS₂"}, "standard_errors": {}, "definitions": {"valence_offset_eV": "The film's valence edge less the substrate's.", "conduction_offset_eV": "The film's conduction edge less the substrate's.", "work_of_separation_J_per_m2": "The energy to part the interface into two relaxed slabs, with the film still strained.", "shortest_distance_across_A": "The shortest distance between an atom of the substrate and one of the film.", "interface_dipole_eV": "How far joining raises the film's levels against the substrate's, from where a common vacuum level puts them."}, "search": ["the learned potential PET-MAD, with D3's dispersion, relaxed 32 placings, and has a work of separation of 0.78 J/m² for this one", "WS₂ ends, before relaxing and in one cell of its face, in S, W at 1.6 Å", "AlInN₂ ends, before relaxing and in one cell of its face, in InN, AlN at 1.0 Å, AlN at 2.7 Å", "AlInN₂'s indices are on its ordered cell's axes, and its (010) is the (10-10) face of its parent wurtzite"], "other_endings": [], "bonding": "shortest distance across 2.79 Å (In–S, the film's atom first); contacts within 1.17 times their covalent radii and 0.7 Å of both atoms' shortest: In–S 5.8 per nm² at 2.79 Å", "structure": {"cell_A": [[3.167, 0.0, 0.0], [0.0, 5.486, 0.0], [0.0, 0.0, 60.48]], "symbols": "S W S S W S S W S S W S S W S S W S S W S S W S In N Al N N Al N In In N Al N N Al N In In N Al N N Al N In In N Al N N Al N In", "substrate_atoms": 24, "positions_from_the_learned_potential_A": [[1.58, 0.91, 7.56], [3.17, 1.83, 9.13], [1.58, 0.91, 10.69], [-0.0, 1.83, 13.74], [1.58, 0.91, 15.3], [-0.0, 1.83, 16.86], [1.58, 0.91, 19.95], [-0.0, 1.83, 21.51], [1.58, 0.91, 23.07], [1.61, 2.73, 26.07], [0.02, 1.83, 27.64], [1.61, 2.72, 29.2], [0.0, 3.66, 7.56], [1.58, 4.57, 9.13], [0.0, 3.66, 10.69], [1.58, 4.57, 13.74], [3.17, 3.66, 15.3], [1.58, 4.57, 16.86], [3.17, 3.66, 19.95], [1.58, 4.57, 21.51], [3.17, 3.66, 23.07], [0.03, 5.47, 26.09], [1.61, 4.55, 27.65], [0.02, 5.48, 29.2], [0.01, 2.15, 52.73], [0.01, 0.12, 52.92], [1.6, 5.1, 52.09], [1.59, 3.21, 51.84], [1.59, 0.49, 50.34], [1.59, 2.37, 50.11], [0.01, 2.94, 49.25], [0.01, 5.13, 49.2], [0.01, 2.37, 47.18], [0.01, 0.18, 47.11], [1.59, 5.11, 46.21], [1.59, 3.21, 46.04], [1.59, 0.47, 44.52], [1.59, 2.37, 44.36], [0.01, 2.93, 43.46], [0.01, 5.11, 43.39], [0.01, 2.37, 41.37], [0.01, 0.18, 41.3], [1.59, 5.11, 40.4], [1.59, 3.21, 40.23], [1.59, 0.47, 38.72], [1.59, 2.37, 38.55], [0.01, 2.93, 37.65], [0.01, 5.11, 37.58], [0.0, 2.38, 35.57], [0.0, 0.2, 35.5], [1.58, 5.12, 34.63], [1.58, 3.23, 34.45], [1.59, 0.49, 32.91], [1.59, 2.39, 32.71], [0.01, 2.93, 31.91], [0.0, 4.99, 31.93]], "relaxed_positions_A": [[1.58, 0.91, 7.56], [3.17, 1.83, 9.13], [1.58, 0.91, 10.69], [0.0, 1.83, 13.74], [1.58, 0.91, 15.3], [0.0, 1.83, 16.86], [1.58, 0.91, 19.95], [0.0, 1.83, 21.51], [1.58, 0.91, 23.07], [1.6, 2.74, 26.13], [0.02, 1.84, 27.7], [1.6, 2.72, 29.28], [0.0, 3.66, 7.56], [1.58, 4.57, 9.13], [0.0, 3.66, 10.69], [1.58, 4.57, 13.74], [3.17, 3.66, 15.3], [1.58, 4.57, 16.86], [3.17, 3.66, 19.95], [1.58, 4.57, 21.51], [3.17, 3.66, 23.07], [0.02, 5.47, 26.16], [1.6, 4.54, 27.72], [0.02, 5.49, 29.26], [0.01, 2.16, 52.78], [0.01, 0.13, 52.97], [1.6, 5.11, 52.15], [1.59, 3.22, 51.89], [1.59, 0.49, 50.39], [1.59, 2.37, 50.16], [0.01, 2.95, 49.31], [0.01, 5.14, 49.26], [0.01, 2.38, 47.24], [0.01, 0.19, 47.16], [1.59, 5.12, 46.26], [1.59, 3.22, 46.1], [1.59, 0.48, 44.58], [1.59, 2.37, 44.42], [0.01, 2.93, 43.52], [0.01, 5.12, 43.44], [0.01, 2.38, 41.43], [0.01, 0.19, 41.35], [1.59, 5.12, 40.45], [1.59, 3.22, 40.29], [1.59, 0.48, 38.77], [1.59, 2.37, 38.61], [0.01, 2.93, 37.71], [0.01, 5.12, 37.63], [0.01, 2.39, 35.61], [0.01, 0.2, 35.55], [1.59, 5.12, 34.68], [1.59, 3.24, 34.48], [1.59, 0.49, 32.97], [1.59, 2.38, 32.74], [0.01, 2.9, 31.92], [0.01, 4.97, 32.01]], "largest_force_eV_per_A": 0.045}, "notes_on_the_results": {"warnings": ["The joined cell has rearranged, moving an atom of W in WS₂ by 1.8 Å, and another search could end elsewhere.", "Alone, the slab of WS₂ has rearranged, moving an atom of S by 1.8 Å, much as in the joined cell. Its bare levels are that slab's, and the work is measured against it."]}, "run_times": ["structure search with the learned potential PET-MAD and D3 (56 atoms): 152 s on 16 vCPUs (AMD EPYC).", "r²SCAN+rVV10 potentials and edges of a bulk crystal in our DFT code, 2 runs (6 to 8 atoms): 5 to 7 s each on 16 vCPUs (AMD EPYC).", "HSE06 band edges of a bulk crystal in our DFT code, 2 runs (6 to 8 atoms): 9 to 10 s each on 16 vCPUs (AMD EPYC).", "r²SCAN+rVV10 relaxation of a slab in our DFT code, 3 runs (24 to 56 atoms): 48 to 161 s each on 16 vCPUs (AMD EPYC, Intel Xeon).", "r²SCAN+rVV10 single point of a slab in our DFT code, 3 runs (24 to 56 atoms): 11 to 55 s each on 16 vCPUs (AMD EPYC, Intel Xeon)."]}